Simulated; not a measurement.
{"series": "Ordered monolayers: R = 1H,1H,2H,2H-perfluorodecyl; bare TiC(100); 3.06 molecules per nm²", "what_changes": "the head", "about": "These values are gathered from the members' own records, and the series may have further members that aren't given here. A pair of members is compared in the methods that have both. The methods disagree on it if two put it in opposite orders, each by more than any stated margin, and it's otherwise too close to tell if one is within that margin. Signs are counted likewise. A percentage is null where the mean size is within the margin. Agreement between methods doesn't show that they're right.", "quantities": [{"quantity": "the energy of the equation, per molecule, in eV", "methods_and_checks": ["Plane-wave PAW DFT in VASP 6.6.1, at 0 K with no vibrations. rev-vdW-DF2 relaxed the structures, and r²SCAN+rVV10, optB88-vdW and BEEF-vdW are single points on those. This slab is thin: with four more planes, two layers' changes of work function moved by 0.10 and 0.06 eV (5 and 19%), and the energy moved by at most 0.05 eV (4%). These calculations missed our marks against measured monolayers, as their changes of work function are off by 69 to 87%, mostly too negative, and their energies are unchecked. A second, harder search of 55 random layers found a packing over 0.1 eV lower for 3 of them, by up to 0.3 eV (16%). It moved their changes of work function, which depend strongly on the packing, by about 0.14 eV (12%) on average, and by up to 1.6 eV."], "members": [{"member": "R–COOH → RCOO* + ½ H₂", "rev-vdW-DF2": -1.6, "r²SCAN+rVV10": -1.79, "optB88-vdW": -2.2, "BEEF-vdW": -1.6}, {"member": "R–NH₂ → RNH₂*", "rev-vdW-DF2": -1.59, "r²SCAN+rVV10": -1.82, "optB88-vdW": -2.07, "BEEF-vdW": -1.46}, {"member": "R–PO(OH)₂ → RPO₃H* + ½ H₂", "rev-vdW-DF2": -2.41, "r²SCAN+rVV10": -2.66, "optB88-vdW": -3.02, "BEEF-vdW": -2.26}, {"member": "R–SH → RS* + ½ H₂", "rev-vdW-DF2": -1.47, "r²SCAN+rVV10": -1.63, "optB88-vdW": -1.88, "BEEF-vdW": -1.29}], "agreement": {"margin": 0.1, "all methods": {"on_each_member's_sign": {"agree": 4, "disagree": 0}, "on_each_pair's_order": {"agree": 5, "disagree": 0, "too_close_to_tell": 1}}, "r²SCAN+rVV10 against rev-vdW-DF2": {"on_each_member's_sign": {"agree": 4, "disagree": 0}, "on_each_pair's_order": {"agree": 5, "disagree": 0, "too_close_to_tell": 1}, "mean_difference": -0.207, "mean_absolute_difference_as_percent_of_the_mean_size": 11.7, "mean_absolute_difference_in_changes_between_members_as_percent_of_their_mean_size": 11.0}, "optB88-vdW against rev-vdW-DF2": {"on_each_member's_sign": {"agree": 4, "disagree": 0}, "on_each_pair's_order": {"agree": 5, "disagree": 0, "too_close_to_tell": 1}, "mean_difference": -0.525, "mean_absolute_difference_as_percent_of_the_mean_size": 29.7, "mean_absolute_difference_in_changes_between_members_as_percent_of_their_mean_size": 25.4}, "BEEF-vdW against rev-vdW-DF2": {"on_each_member's_sign": {"agree": 4, "disagree": 0}, "on_each_pair's_order": {"agree": 5, "disagree": 0, "too_close_to_tell": 1}, "mean_difference": 0.115, "mean_absolute_difference_as_percent_of_the_mean_size": 6.5, "mean_absolute_difference_in_changes_between_members_as_percent_of_their_mean_size": 19.8}}}, {"quantity": "the change of work function, in eV", "methods_and_checks": ["Plane-wave PAW DFT in VASP 6.6.1, at 0 K with no vibrations. rev-vdW-DF2 relaxed the structures, and r²SCAN+rVV10, optB88-vdW and BEEF-vdW are single points on those. This slab is thin: with four more planes, two layers' changes of work function moved by 0.10 and 0.06 eV (5 and 19%), and the energy moved by at most 0.05 eV (4%). These calculations missed our marks against measured monolayers, as their changes of work function are off by 69 to 87%, mostly too negative, and their energies are unchecked. A second, harder search of 55 random layers found a packing over 0.1 eV lower for 3 of them, by up to 0.3 eV (16%). It moved their changes of work function, which depend strongly on the packing, by about 0.14 eV (12%) on average, and by up to 1.6 eV."], "members": [{"member": "R–COOH → RCOO* + ½ H₂", "rev-vdW-DF2": 1.21, "r²SCAN+rVV10": 1.25, "optB88-vdW": 1.25, "BEEF-vdW": 1.36}, {"member": "R–NH₂ → RNH₂*", "rev-vdW-DF2": -0.64, "r²SCAN+rVV10": -0.65, "optB88-vdW": -0.63, "BEEF-vdW": -0.58}, {"member": "R–PO(OH)₂ → RPO₃H* + ½ H₂", "rev-vdW-DF2": 1.14, "r²SCAN+rVV10": 1.19, "optB88-vdW": 1.17, "BEEF-vdW": 1.28}, {"member": "R–SH → RS* + ½ H₂", "rev-vdW-DF2": -0.15, "r²SCAN+rVV10": -0.2, "optB88-vdW": -0.12, "BEEF-vdW": -0.04}], "agreement": {"margin": 0.3, "all methods": {"on_each_member's_sign": {"agree": 3, "disagree": 0, "too_close_to_tell": 1}, "on_each_pair's_order": {"agree": 5, "disagree": 0, "too_close_to_tell": 1}}, "r²SCAN+rVV10 against rev-vdW-DF2": {"on_each_member's_sign": {"agree": 3, "disagree": 0, "too_close_to_tell": 1}, "on_each_pair's_order": {"agree": 5, "disagree": 0, "too_close_to_tell": 1}, "mean_difference": 0.0075, "mean_absolute_difference_as_percent_of_the_mean_size": 4.8, "mean_absolute_difference_in_changes_between_members_as_percent_of_their_mean_size": 5.1}, "optB88-vdW against rev-vdW-DF2": {"on_each_member's_sign": {"agree": 3, "disagree": 0, "too_close_to_tell": 1}, "on_each_pair's_order": {"agree": 5, "disagree": 0, "too_close_to_tell": 1}, "mean_difference": 0.0275, "mean_absolute_difference_as_percent_of_the_mean_size": 3.5, "mean_absolute_difference_in_changes_between_members_as_percent_of_their_mean_size": 1.3}, "BEEF-vdW against rev-vdW-DF2": {"on_each_member's_sign": {"agree": 3, "disagree": 0, "too_close_to_tell": 1}, "on_each_pair's_order": {"agree": 5, "disagree": 0, "too_close_to_tell": 1}, "mean_difference": 0.115, "mean_absolute_difference_as_percent_of_the_mean_size": 14.6, "mean_absolute_difference_in_changes_between_members_as_percent_of_their_mean_size": 4.4}}}]}